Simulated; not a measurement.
{"material": "Fm-3m Pt(100) on F-43m NbFeSb(100)", "family": "metals on semiconductors and insulators", "design": {"substrate": "NbFeSb", "film": "Pt", "fit": 1}, "method": "One abrupt interface between two stoichiometric slabs in vacuum, at 0 K, with the film strained to the substrate. Indices are on the axes of each space group's standard setting. Each crystal was relaxed beforehand in r²SCAN+rVV10 in VASP. The learned potential PET-MAD ranked its faces and endings, and with D3 chose the arrangement, and but for magnetic metals and some other magnets set the film's thinning and inner displacements and each slab's far face, which DFT holds as they are. r²SCAN+rVV10 in our DFT code (PAW, 480 eV, dipole correction) relaxed up to 6 Å on each side of the interface, and the same atoms of each slab alone, for up to three pairs of endings. The values are those of the pair with the highest work of separation less the cost of its two cuts, which is the potential's less what the bare slabs gain in DFT. Band edges are those of the unstrained bulk crystals in HSE06, plus any spin–orbit shift from r²SCAN in VASP, lined up by the atoms' potentials in each slab's middle, and followed to the interface along any field there.", "check_against_measurements": {"summary": "The barriers were compared with published measurements on 249 pairs, whatever face was measured and with a pair's two barriers related by its measured gap, and were 0.45 eV off for electrons and 0.53 for holes (root mean square), with the largest misses on wide gaps. Their differences between two substrates under one metal beat predicting none, though for electrons only narrowly without the gaps of over 5 eV, but those between two metals on one substrate didn't: they were 0.44 eV off against 0.38, though 70% of those measured at 0.2 eV or more had the right sign. The works were compared with those of 62 pairs, mostly from liquid drops on ceramics or glass and then raised by 28% (the median by which the solid metals' calculated surface energies exceed their liquids' measured surface tensions), and were 0.76 J/m² too high on average, most of all on nitrides, SiC and diamond, and their differences were worse than predicting none (1.04 against 0.54 J/m²). The dipole is unchecked. Where two metals' barriers were calculated to differ by 0.65 eV or more, the measured difference was typically a third of that, so a ranking of metals is the calculation's, and may not hold in real contacts. The 25 electron barriers that were calculated at 0.6 eV or less, with 1.5 eV or more for holes, were 0.5 eV too low on average. About a fifth of the library was added after this comparison: most of its magnets, ordered alloys and semimetals, every crystal of over 24 atoms, and those with Pr, Nd or a noble gas. Eleven electron barriers with those metals, seven of them Cr's, were then 0.77 eV off, or 0.43 without Cr on BN, which was 2.2 eV too low. Three more were stopped unfinished.", "properties": {"electron barrier": {"bar": "missed, with an error in a change of substrate of 0.63 eV, against a bar of 0.40 and 1.31 for predicting no change", "least_change_taken_as_resolved": "0.65 eV"}, "hole barrier": {"bar": "missed, with an error in a change of substrate of 0.80 eV, against a bar of 0.40 and 1.71 for predicting no change", "least_change_taken_as_resolved": "0.8 eV"}}, "failed": {"a barrier's change between two metals on one substrate": "an error of 0.44 eV, against a bar of 0.40 and 0.38 for predicting no change", "work of separation": "an error in a change of 1.04 J/m², against a bar of 0.45 and 0.54 for predicting no change"}}, "known_limit": "Against measurements of liquid metals on crystals with a gap, this method's works of separation did worse than predicting no change. They are those of ideal, clean faces, and can be many times the measured ones, above all on diamond, SiC and nitrides. Our DFT code often warns that a k-mesh, which is shifted off Γ, lacks the crystal's symmetry. For 107 bulk crystals with that warning, the HSE06 gaps were within 0.1 eV of VASP's. Its effect on the slabs is untested.", "warnings": ["Nothing tests how far the two crystals would react in time, or whether this interface could be grown. Other faces, endings or oxygen contents can give very different values."], "caution": "Some of these results are doubtful; see the notes after them.", "substrate": {"formula": "NbFeSb", "space_group": "F-43m", "lattice_lengths_A": [5.91, 5.91, 5.91], "face": "(100)", "cells_in_the_ending": 2, "outer_planes_before_relaxing": "Fe, Nb₂Sb₂ at 1.5 Å, Fe₂ at 3.0 Å", "on_the_relaxed_bare_face": "each element's outermost atom lies at a depth of 0.0 Å for Fe, 1.0 Å for Sb and 1.2 Å for Nb", "hse06_gap_eV": 1.26, "r2scan_rvv10_gap_without_spin_orbit_coupling_eV": 0.75, "spin_orbit_coupling_included": true, "bare_ionisation_energy_eV": 4.52, "bare_electron_affinity_eV": 3.26}, "film": {"formula": "Pt", "space_group": "Fm-3m", "lattice_lengths_A": [3.935, 3.935, 3.935], "face": "(100)", "cells_in_the_ending": 1, "outer_planes_before_relaxing": "Pt, Pt at 2.0 Å", "note": "The lattice lengths are the unstrained crystal's, and the bare levels the strained film's.", "bare_work_function_eV": 5.83}, "fit": "9 cells of Pt(100) on 4 of NbFeSb(100), with [01-1] along [01-1], in 69.9 Å² and 150 atoms; the film is strained by +0.1% and +0.1% in the plane and −0.1% along its normal", "values": {"electron_barrier_eV": 0.5, "hole_barrier_eV": 0.76, "work_of_separation_J_per_m2": 4.28, "shortest_distance_across_A": 2.38, "interface_dipole_eV": 2.07}, "standard_errors": {}, "definitions": {"electron_barrier_eV": "The substrate's conduction edge less the Fermi level.", "hole_barrier_eV": "The Fermi level less the substrate's valence edge.", "work_of_separation_J_per_m2": "The energy to part the interface into two relaxed slabs, with the film still strained.", "shortest_distance_across_A": "The shortest distance between an atom of the substrate and one of the film.", "interface_dipole_eV": "How far joining raises the film's levels against the substrate's, from where a common vacuum level puts them."}, "search": ["the learned potential PET-MAD, with D3's dispersion, relaxed 32 placings, and has a work of separation of 4.08 J/m² for this one", "NbFeSb(100) is made neutral by a partly filled outer plane, and ends, before relaxing and in 2 cells of its face, in Fe, Nb₂Sb₂ at 1.5 Å, Fe₂ at 3.0 Å"], "other_endings": [], "bonding": "shortest distance across 2.38 Å (Pt–Fe, the film's atom first); contacts within 1.17 times their covalent radii and 0.7 Å of both atoms' shortest: Pt–Fe 11.5 per nm² at 2.38–3.06 Å, Pt–Nb 12.9 per nm² at 2.58–3.27 Å, Pt–Sb 10.0 per nm² at 2.60–3.07 Å", "structure": {"cell_A": [[0.0, 8.358, 0.0], [-8.358, 0.0, 0.0], [0.0, 0.0, 48.0]], "symbols": "Fe Nb Sb Nb Sb Fe Fe Nb Sb Nb Sb Fe Fe Nb Sb Nb Sb Fe Fe Nb Sb Nb Sb Fe Fe Nb Sb Nb Sb Fe Fe Nb Sb Nb Sb Fe Fe Nb Sb Nb Sb Fe Fe Nb Sb Nb Sb Fe Fe Nb Sb Nb Sb Fe Fe Nb Sb Nb Sb Fe Fe Nb Sb Nb Sb Fe Fe Nb Sb Nb Sb Fe Fe Nb Sb Nb Sb Fe Fe Nb Sb Nb Sb Fe Fe Nb Sb Nb Sb Fe Fe Nb Sb Nb Sb Fe Pt Pt Pt Pt Pt Pt Pt Pt Pt Pt Pt Pt Pt Pt Pt Pt Pt Pt Pt Pt Pt Pt Pt Pt Pt Pt Pt Pt Pt Pt Pt Pt Pt Pt Pt Pt Pt Pt Pt Pt Pt Pt Pt Pt Pt Pt Pt Pt Pt Pt Pt Pt Pt Pt", "substrate_atoms": 96, "positions_from_the_learned_potential_A": [[-6.27, 4.18, 6.9], [-2.09, 6.47, 8.22], [-0.23, 4.18, 7.9], [-2.09, 1.89, 8.22], [-8.14, 0.0, 7.9], [-0.0, 2.09, 9.58], [-8.36, 6.27, 9.58], [-4.17, 4.18, 10.99], [-2.09, 2.09, 11.08], [-0.01, 4.18, 11.0], [-2.09, 6.27, 11.08], [-6.27, 4.18, 12.52], [-2.09, 4.18, 12.52], [-6.27, 2.09, 14.0], [-0.0, 4.18, 14.0], [-2.09, 2.09, 14.0], [-8.36, 0.0, 14.0], [0.0, 2.09, 15.47], [-0.0, 6.27, 15.47], [-0.0, 0.0, 16.95], [-2.09, 2.09, 16.95], [0.0, 4.18, 16.95], [-6.27, 2.09, 16.95], [-6.27, 4.18, 18.43], [-2.09, 4.18, 18.43], [-2.09, 6.27, 19.91], [-8.36, 4.18, 19.91], [-2.09, 2.09, 19.91], [-4.18, 4.18, 19.91], [-0.0, 2.09, 21.38], [-0.0, 6.27, 21.38], [-0.0, 0.0, 22.86], [-2.09, 2.09, 22.86], [0.0, 4.18, 22.86], [-6.27, 2.09, 22.86], [-6.27, 4.18, 24.34], [-2.09, 4.18, 24.34], [-6.27, 2.1, 25.81], [-0.0, 4.17, 25.8], [-6.27, 6.27, 25.77], [-8.36, 0.02, 25.82], [-0.02, 2.11, 27.31], [-8.34, 6.26, 27.2], [-0.11, 0.02, 28.8], [-2.08, 2.2, 28.91], [-8.35, 4.23, 28.74], [-2.09, 6.44, 28.66], [-1.85, 4.56, 30.19], [-2.09, 8.36, 6.9], [-6.27, 2.29, 8.22], [-4.41, 0.0, 7.9], [-6.27, 6.07, 8.22], [-3.96, 4.18, 7.9], [-4.18, 6.27, 9.58], [-4.18, 2.09, 9.58], [-8.35, 8.36, 10.99], [-6.27, 6.27, 11.08], [-4.19, 0.0, 11.0], [-6.27, 2.09, 11.08], [-2.09, 0.0, 12.52], [-6.27, 0.0, 12.52], [-2.09, 6.27, 14.0], [-4.18, 0.0, 14.0], [-6.27, 6.27, 14.0], [-4.18, 4.18, 14.0], [-4.18, 6.27, 15.47], [-4.18, 2.09, 15.47], [-4.18, 4.18, 16.95], [-6.27, 6.27, 16.95], [-4.18, 0.0, 16.95], [-2.09, 6.27, 16.95], [-2.09, 0.0, 18.43], [-6.27, 0.0, 18.43], [-6.27, 2.09, 19.91], [-4.18, 0.0, 19.91], [-6.27, 6.27, 19.91], [-8.36, 0.0, 19.91], [-4.18, 6.27, 21.38], [-4.18, 2.09, 21.38], [-4.18, 4.18, 22.86], [-6.27, 6.27, 22.86], [-4.18, 0.0, 22.86], [-2.09, 6.27, 22.86], [-2.09, 0.0, 24.34], [-6.27, 0.0, 24.34], [-2.09, 6.27, 25.77], [-4.18, 0.01, 25.89], [-2.09, 2.09, 25.86], [-4.18, 4.17, 25.83], [-4.18, 6.26, 27.27], [-4.14, 2.1, 27.37], [-4.01, 4.26, 28.76], [-6.27, 6.27, 28.64], [-4.26, 8.36, 29.06], [-6.28, 2.0, 28.72], [-6.58, 8.19, 30.12], [-1.57, 2.32, 41.1], [-2.96, 0.93, 39.19], [-1.57, 2.32, 37.23], [-2.94, 0.89, 35.29], [-1.63, 2.31, 33.27], [-2.83, 0.9, 31.08], [-1.57, 5.11, 41.1], [-2.96, 3.72, 39.19], [-1.57, 5.11, 37.23], [-2.92, 3.76, 35.3], [-1.62, 5.07, 33.13], [-3.58, 3.53, 31.39], [-1.57, 7.9, 41.1], [-2.96, 6.5, 39.19], [-1.57, 7.89, 37.23], [-2.95, 6.51, 35.23], [-1.58, 7.87, 33.25], [-3.04, 6.55, 31.2], [-7.14, 2.32, 41.1], [-0.18, 0.93, 39.19], [-7.14, 2.32, 37.23], [-0.19, 0.9, 35.26], [-7.13, 2.34, 33.38], [-0.14, 0.93, 31.34], [-7.14, 5.11, 41.1], [-0.18, 3.72, 39.19], [-7.14, 5.11, 37.23], [-0.2, 3.73, 35.24], [-7.16, 5.09, 33.28], [-0.07, 3.56, 31.42], [-7.14, 7.9, 41.1], [-0.18, 6.5, 39.19], [-7.14, 7.89, 37.23], [-0.2, 6.49, 35.25], [-7.12, 7.91, 33.24], [-0.16, 6.48, 31.15], [-4.35, 2.32, 41.1], [-5.75, 0.93, 39.19], [-4.36, 2.32, 37.23], [-5.77, 0.89, 35.31], [-4.37, 2.35, 33.56], [-5.49, 1.55, 31.36], [-4.35, 5.11, 41.1], [-5.75, 3.72, 39.19], [-4.36, 5.11, 37.23], [-5.79, 3.76, 35.33], [-4.37, 5.12, 33.35], [-6.09, 4.11, 30.25], [-4.35, 7.9, 41.1], [-5.75, 6.5, 39.19], [-4.36, 7.89, 37.23], [-5.76, 6.53, 35.22], [-4.35, 8.0, 33.19], [-5.68, 6.41, 31.44]], "relaxed_positions_A": [[-6.27, 4.18, 6.9], [-2.09, 6.47, 8.22], [-0.23, 4.18, 7.9], [-2.09, 1.89, 8.22], [-8.14, 0.0, 7.9], [-0.0, 2.09, 9.58], [-8.36, 6.27, 9.58], [-4.17, 4.18, 10.99], [-2.09, 2.09, 11.08], [-0.01, 4.18, 11.0], [-2.09, 6.27, 11.08], [-6.27, 4.18, 12.52], [-2.09, 4.18, 12.52], [-6.27, 2.09, 14.0], [0.0, 4.18, 14.0], [-2.09, 2.09, 14.0], [-8.36, 0.0, 14.0], [0.0, 2.09, 15.47], [0.0, 6.27, 15.47], [0.0, 0.0, 16.95], [-2.09, 2.09, 16.95], [0.0, 4.18, 16.95], [-6.27, 2.09, 16.95], [-6.27, 4.18, 18.43], [-2.09, 4.18, 18.43], [-2.09, 6.27, 19.91], [-8.36, 4.18, 19.91], [-2.09, 2.09, 19.91], [-4.18, 4.18, 19.91], [0.0, 2.09, 21.38], [0.0, 6.27, 21.38], [0.0, 0.0, 22.86], [-2.09, 2.09, 22.86], [0.0, 4.18, 22.86], [-6.27, 2.09, 22.86], [-6.27, 4.18, 24.34], [-2.09, 4.18, 24.34], [-6.26, 2.1, 25.8], [0.01, 4.17, 25.81], [-6.26, 6.26, 25.78], [-8.36, 0.01, 25.83], [-0.0, 2.11, 27.32], [-8.31, 6.26, 27.24], [0.02, 0.01, 28.85], [-2.04, 2.15, 28.93], [-8.35, 4.25, 28.77], [-2.05, 6.48, 28.68], [-1.9, 4.5, 30.13], [-2.09, 8.36, 6.9], [-6.27, 2.29, 8.22], [-4.41, 0.0, 7.9], [-6.27, 6.07, 8.22], [-3.96, 4.18, 7.9], [-4.18, 6.27, 9.58], [-4.18, 2.09, 9.58], [-8.35, 8.36, 10.99], [-6.27, 6.27, 11.08], [-4.19, 0.0, 11.0], [-6.27, 2.09, 11.08], [-2.09, 0.0, 12.52], [-6.27, 0.0, 12.52], [-2.09, 6.27, 14.0], [-4.18, 0.0, 14.0], [-6.27, 6.27, 14.0], [-4.18, 4.18, 14.0], [-4.18, 6.27, 15.47], [-4.18, 2.09, 15.47], [-4.18, 4.18, 16.95], [-6.27, 6.27, 16.95], [-4.18, 0.0, 16.95], [-2.09, 6.27, 16.95], [-2.09, 0.0, 18.43], [-6.27, 0.0, 18.43], [-6.27, 2.09, 19.91], [-4.18, 0.0, 19.91], [-6.27, 6.27, 19.91], [-8.36, 0.0, 19.91], [-4.18, 6.27, 21.38], [-4.18, 2.09, 21.38], [-4.18, 4.18, 22.86], [-6.27, 6.27, 22.86], [-4.18, 0.0, 22.86], [-2.09, 6.27, 22.86], [-2.09, 0.0, 24.34], [-6.27, 0.0, 24.34], [-2.08, 6.26, 25.78], [-4.17, 0.01, 25.88], [-2.08, 2.09, 25.86], [-4.17, 4.17, 25.82], [-4.15, 6.25, 27.28], [-4.11, 2.1, 27.36], [-3.98, 4.26, 28.77], [-6.22, 6.28, 28.66], [-4.2, 8.39, 29.02], [-6.24, 2.06, 28.7], [-6.42, 8.27, 30.08], [-1.65, 2.35, 41.15], [-3.05, 0.95, 39.24], [-1.65, 2.35, 37.28], [-3.01, 0.9, 35.36], [-1.71, 2.3, 33.34], [-2.97, 0.94, 31.13], [-1.65, 5.13, 41.15], [-3.05, 3.74, 39.24], [-1.65, 5.13, 37.28], [-3.01, 3.77, 35.37], [-1.7, 5.05, 33.18], [-3.62, 3.57, 31.49], [-1.65, 7.92, 41.15], [-3.05, 6.52, 39.24], [-1.65, 7.92, 37.28], [-3.03, 6.53, 35.29], [-1.66, 7.86, 33.28], [-3.11, 6.51, 31.23], [-7.22, 2.35, 41.15], [-0.26, 0.95, 39.24], [-7.23, 2.35, 37.28], [-0.28, 0.91, 35.32], [-7.22, 2.34, 33.5], [-0.2, 0.89, 31.36], [-7.22, 5.13, 41.15], [-0.26, 3.74, 39.24], [-7.23, 5.13, 37.28], [-0.29, 3.74, 35.33], [-7.24, 5.1, 33.37], [-0.08, 3.56, 31.47], [-7.22, 7.92, 41.15], [-0.26, 6.52, 39.24], [-7.23, 7.92, 37.28], [-0.28, 6.51, 35.29], [-7.2, 7.92, 33.3], [-0.26, 6.44, 31.18], [-4.44, 2.35, 41.15], [-5.83, 0.95, 39.24], [-4.44, 2.35, 37.28], [-5.85, 0.91, 35.39], [-4.44, 2.36, 33.65], [-5.63, 1.68, 31.45], [-4.44, 5.13, 41.15], [-5.83, 3.74, 39.24], [-4.44, 5.13, 37.28], [-5.87, 3.78, 35.4], [-4.46, 5.15, 33.44], [-6.1, 4.15, 30.24], [-4.44, 7.92, 41.15], [-5.83, 6.52, 39.24], [-4.44, 7.92, 37.28], [-5.83, 6.55, 35.3], [-4.42, 8.03, 33.23], [-5.79, 6.42, 31.52]], "largest_force_eV_per_A": 0.058}, "notes_on_the_results": {"warnings": ["Alone, the slab of NbFeSb has states deep in its gap, as a face that isn't fully reconstructed does. Its bare levels, the dipole and the work may therefore be far from a real surface's, and so may the line-up where the crystals hardly bond.", "The joined cell has rearranged, moving an atom of Pt in Pt by 1.3 Å, and another search could end elsewhere."]}, "run_times": ["structure search with the learned potential PET-MAD and D3 (150 atoms): 182 s on 16 vCPUs (Intel Xeon).", "r²SCAN+rVV10 potentials and edges of a bulk crystal in our DFT code (3 atoms): 3 s on 16 vCPUs (AMD EPYC).", "HSE06 band edges of a bulk crystal in our DFT code (3 atoms): 11 s on 16 vCPUs (AMD EPYC).", "r²SCAN+rVV10 relaxation of a slab in our DFT code, 3 runs (54 to 150 atoms): 68 to 376 s each on 16 vCPUs (AMD EPYC, Intel Xeon).", "r²SCAN+rVV10 single point of a slab in our DFT code, 3 runs (54 to 150 atoms): 76 to 539 s each on 16 vCPUs (AMD EPYC)."]}